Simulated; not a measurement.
{"material": "amorphous Si₄₅Ta₄₃Y₁₂ oxide", "family": "silicate, aluminate and oxynitride glasses", "design": {"Al": 0, "Mg": 0, "Sr": 0, "La": 0, "Y": 12, "Sc": 0, "Ta": 43, "Ti": 0, "nitrogen": 0}, "nominal_atomic_percent": {"Si": 14.26, "Ta": 13.63, "Y": 3.8, "O": 68.3}, "method": "One small cell of this glass, which a learned potential quenched from the melt. r²SCAN in the DFT code relaxed the atoms without spin, in a cell whose volume the potential had set, and HSE06 was run on the result. A gap lies between a cell's highest filled and lowest empty levels at Γ, so tail and defect states count. The formation energy is from the elements' crystals and O₂ and N₂ molecules, with no correction. The quench is many orders of magnitude faster than any real melt's, and the glass has no hydrogen or pores, so a deposited film may be denser or lighter. This composition may crystallise or unmix when it is really melted.", "check_against_measurements": "None of these values has been checked against measurements.", "atoms_in_the_cell": {"O": 56, "Si": 12, "Ta": 11, "Y": 3}, "shows_crystalline_order": false, "formation_energy_ev_per_atom": -3.003, "r2scan_gap_ev": 3.679, "hse06_gap_ev": 4.79, "relaxation": {"converged": true, "steps": 16, "energy_change_ev": -0.462, "largest_force_left_ev_per_angstrom": 0.044}, "structure_from_the_learned_potential": {"cubic_cell_side_angstrom": 10.726, "positions_angstrom": {"O": [[3.128, 1.853, 3.818], [9.376, 6.271, 0.387], [2.311, 1.329, 9.645], [6.144, 5.775, 6.03], [0.374, 2.868, 4.283], [2.314, 7.989, 6.237], [5.126, 2.179, 9.325], [8.8, 3.75, 10.224], [6.75, 9.975, 8.152], [4.334, 0.335, 7.485], [8.938, 2.547, 2.658], [9.49, 2.264, 6.689], [6.702, 0.616, 3.087], [3.061, 3.831, 9.06], [10.489, 0.216, 8.079], [1.592, 6.551, 4.078], [4.072, 6.676, 3.303], [0.729, 4.621, 10.467], [8.515, 4.619, 5.758], [7.806, 1.187, 9.553], [5.236, 3.128, 2.958], [3.229, 5.189, 5.59], [1.553, 6.383, 8.529], [2.876, 4.357, 3.174], [3.896, 6.373, 8.797], [0.168, 8.665, 4.762], [1.782, 6.722, 0.667], [5.33, 9.178, 2.35], [9.953, 5.191, 8.378], [6.385, 6.813, 1.235], [7.283, 4.755, 3.154], [0.157, 6.568, 6.365], [5.966, 9.944, 5.597], [8.531, 9.406, 3.655], [0.606, 1.999, 1.727], [9.014, 6.912, 4.466], [6.145, 10.2, 0.008], [10.317, 7.744, 2.391], [3.15, 2.636, 1.234], [6.847, 2.887, 0.952], [4.198, 8.391, 0.248], [0.019, 2.677, 8.958], [10.208, 7.901, 8.602], [1.542, 1.899, 7.063], [7.356, 2.476, 4.992], [10.569, 4.562, 2.339], [7.137, 3.205, 7.6], [4.04, 2.978, 6.804], [4.664, 8.564, 7.513], [4.004, 5.436, 0.598], [8.747, 9.608, 9.952], [6.594, 7.629, 4.098], [1.863, 9.103, 8.871], [0.672, 10.411, 0.208], [3.573, 0.016, 1.096], [6.342, 4.702, 9.644]], "Si": [[1.066, 7.444, 5.348], [5.465, 9.939, 7.165], [9.646, 8.235, 3.79], [10.207, 4.064, 9.535], [7.346, 10.37, 9.617], [3.65, 2.924, 2.754], [4.849, 9.771, 0.884], [3.019, 5.712, 4.098], [10.52, 2.956, 2.808], [0.009, 6.521, 7.961], [8.137, 3.123, 6.294], [0.006, 1.777, 7.624]], "Ta": [[3.551, 1.913, 8.275], [2.965, 7.908, 8.007], [10.615, 9.635, 9.394], [2.017, 1.107, 0.734], [4.623, 6.974, 1.484], [7.058, 2.47, 3.064], [7.431, 5.86, 4.686], [6.611, 9.492, 3.86], [6.884, 2.866, 9.722], [2.602, 5.345, 9.994], [0.126, 6.189, 1.418]], "Y": [[2.243, 3.068, 5.317], [5.164, 4.751, 7.604], [7.594, 5.089, 0.886]]}}, "structure_relaxed_by_dft": {"cubic_cell_side_angstrom": 10.726, "positions_angstrom": {"O": [[3.129, 1.823, 3.884], [9.369, 6.298, 0.449], [2.355, 1.364, 9.718], [6.152, 5.605, 5.857], [0.374, 2.871, 4.227], [2.166, 7.986, 6.182], [5.084, 2.327, 9.262], [8.76, 3.776, 10.244], [6.718, 9.812, 8.23], [4.396, 0.309, 7.566], [8.968, 2.595, 2.589], [9.567, 2.304, 6.703], [6.844, 0.664, 3.171], [2.928, 3.805, 8.944], [10.496, 0.248, 8.171], [1.474, 6.402, 4.183], [3.89, 6.717, 3.305], [0.675, 4.742, 10.43], [8.653, 4.681, 5.746], [7.633, 1.196, 9.46], [5.277, 3.078, 3.031], [3.253, 5.233, 5.704], [1.509, 6.39, 8.422], [2.92, 4.319, 3.308], [3.847, 6.394, 8.781], [0.117, 8.659, 4.657], [1.957, 6.625, 0.715], [5.408, 9.282, 2.489], [9.876, 5.22, 8.377], [6.069, 6.684, 1.448], [7.318, 4.741, 3.147], [10.651, 6.693, 6.389], [6.065, 10.03, 5.647], [8.559, 9.369, 3.455], [0.639, 2.023, 1.657], [9.112, 6.817, 4.03], [6.124, 10.157, 0.063], [10.562, 7.876, 2.213], [3.215, 2.577, 1.326], [6.818, 2.971, 0.921], [4.176, 8.353, 0.416], [0.012, 2.737, 8.98], [10.192, 7.91, 8.737], [1.575, 1.858, 7.124], [7.467, 2.556, 4.998], [10.664, 4.579, 2.304], [7.217, 3.311, 7.589], [4.054, 2.932, 6.771], [4.609, 8.538, 7.357], [3.972, 5.18, 0.469], [8.75, 9.708, 10.021], [6.73, 7.679, 4.33], [1.885, 9.077, 8.831], [0.744, 10.329, 0.246], [3.608, 10.706, 1.155], [6.348, 4.778, 9.594]], "Si": [[0.906, 7.421, 5.327], [5.493, 9.891, 7.17], [9.716, 8.237, 3.553], [10.147, 4.115, 9.54], [7.299, 10.37, 9.651], [3.696, 2.891, 2.843], [4.876, 9.715, 1.003], [2.981, 5.704, 4.206], [10.548, 2.957, 2.75], [10.653, 6.565, 7.99], [8.23, 3.199, 6.309], [0.036, 1.798, 7.678]], "Ta": [[3.575, 1.897, 8.226], [2.913, 7.898, 7.9], [10.603, 9.66, 9.477], [2.094, 1.101, 0.774], [4.282, 6.762, 1.441], [7.119, 2.484, 3.111], [7.546, 5.819, 4.642], [6.681, 9.482, 3.9], [6.876, 2.945, 9.752], [2.568, 5.316, 9.87], [0.192, 6.178, 1.388]], "Y": [[2.193, 3.042, 5.324], [5.188, 4.744, 7.495], [7.516, 5.201, 0.874]]}}, "run_times": ["a learned potential's quench at 7 K/ps in LAMMPS, 4 melts to a run, 4 runs (400 to 401 atoms): 2,789 to 3,239 s each on 4 vCPUs (AMD EPYC, Intel Xeon).", "a learned potential's quench of 6 small cells in LAMMPS (79 atoms): 164 s on 4 vCPUs (AMD EPYC).", "r²SCAN relaxation, 6 runs (79 to 82 atoms): 40 to 211 s each on 16 vCPUs (AMD EPYC, Intel Xeon).", "r²SCAN single point, 6 runs (79 to 82 atoms): 8 to 11 s each on 16 vCPUs (Intel Xeon).", "HSE06 single point, 6 runs (79 to 82 atoms): 23 to 41 s each on 16 vCPUs (Intel Xeon)."]}